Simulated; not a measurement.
{"formula": "Fr2EuF4", "space_group": "I4/mmm", "property": "magnetic ground state among collinear orders", "method": {"name": "r²SCAN", "program": "dft", "known_error": "On compounds whose moments are Eu's in our tests, it told rightly whether a magnet has a net moment or is an antiferromagnet in 40 of 65, gave a net moment to 25 of the 51 antiferromagnets, and gave moments to all 6 that have no magnetic order."}, "notes": ["The moments are spins alone, and a site's is that within a sphere whose radius is about 0.4 of its atom's shortest bond.", "The values with spin–orbit coupling rest on a further run, with no atom moved and the spins started along c. All the others leave it out.", "The polarisation is averaged over about 0.1 eV.", "Nearly all the compounds of Fr from which the hull is built are copies of like elements' compounds, so a missing competing phase is likelier than usual.", "r²SCAN can make the volume of a compound of divalent Eu 5% too small.", "r²SCAN can choose the wrong magnetic order in a metal."], "caution": "Some of these results are doubtful; see the notes after them.", "structure": {"cell": {"a": 4.767, "c": 15.355}, "sites": [["Fr", "4e", 0, 0, 0.35], ["Eu", "2a", 0, 0, 0], ["F", "4c", 0, 0.5, 0], ["F", "4e", 0, 0, 0.1559]], "relaxed_in": "r²SCAN", "starting_structure": "a guess, made by putting other elements into another crystal's structure, with its cell estimated from like compounds, by learned potentials and a fit to DFT's volumes"}, "values": {"magnetic_order": "ferromagnetic", "kind_of_order_is_decided_in_this_method": false, "net_moment_μB_per_formula_unit": 6.95, "magnetisation_T": 0.46, "site_moments_μB": {"Eu": 6.68}, "spin_polarisation_at_fermi_level_percent": 98, "with_spin_orbit": {"sizes_of_spin_moments_μB": {"Eu": 6.63}, "net_spin_moment_μB_per_formula_unit": 6.94}, "without_it_on_the_same_k_points": {"sizes_of_spin_moments_μB": {"Eu": 6.68}, "net_spin_moment_μB_per_formula_unit": 6.98}, "list_of_orders": [{"order": "parallel spins", "energy_meV_per_magnetic_atom": 0}, {"order": "spins opposed in half of the Eu–Eu pairs at 4.77 Å and half at 8.38 Å", "energy_meV_per_magnetic_atom": 0.6}, {"order": "spins opposed in none of the Eu–Eu pairs at 4.77 Å and all at 8.38 Å", "energy_meV_per_magnetic_atom": 1.8}, {"order": "spins opposed in all of the Eu–Eu pairs at 4.77 Å and half at 8.38 Å", "energy_meV_per_magnetic_atom": 3.7}]}, "ground_state": {"method": "r²SCAN", "program": "dft", "energy_above_hull_meV_per_atom": 2}, "notes_on_the_results": {"notes": ["By their coarse meshes of k-points, the list's energies can be several meV off.", "One spin's valence bands overlap the other's conduction bands, or nearly do, so the crystal isn't a half-metal. For that and for its polarisation, the Fermi level is found with no smearing, since smearing would put it beyond both of those edges.", "The magnetic order is undecided, since the lowest states are too close to rank with confidence. One of them has opposed spins and no net moment, and the values are for another. The pairs that F bridges at over 140° are Eu–F–Eu at 4.77 Å (180°).", "This is the lowest state found from six collinear starts. The list's distances and energies, per Eu, are from rougher runs with fewer k-points, on the structure relaxed from parallel spins. With the full k-points, and relaxed only where that promised a gain, the best other state lies 0.8 meV per Eu higher.", "r²SCAN puts europium's filled 4f states too high, which often closes a gap, and then makes its magnetic order and spin polarisation unreliable. In that functional the crystal's electrons nearly fill whole bands, so the real one may well be a semiconductor."]}}